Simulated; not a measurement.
{"material": "amorphous Al₆₅Si₃₅ oxynitride with 12% N", "family": "silicate, aluminate and oxynitride glasses", "design": {"Al": 65, "Mg": 0, "Sr": 0, "La": 0, "Y": 0, "Sc": 0, "Ta": 0, "Ti": 0, "nitrogen": 12}, "nominal_atomic_percent": {"Al": 25.19, "Si": 13.56, "O": 53.89, "N": 7.35}, "method": "One small cell of this glass, which a learned potential quenched from the melt. r²SCAN in the DFT code relaxed the atoms without spin, in a cell whose volume the potential had set, and HSE06 was run on the result. A gap lies between a cell's highest filled and lowest empty levels at Γ, so tail and defect states count. The formation energy is from the elements' crystals and O₂ and N₂ molecules, with no correction. The quench is many orders of magnitude faster than any real melt's, and the glass has no hydrogen or pores, so a deposited film may be denser or lighter. This composition may crystallise, unmix or lose nitrogen when it is really melted.", "check_against_measurements": "None of these values has been checked against measurements.", "atoms_in_the_cell": {"Al": 20, "N": 6, "O": 43, "Si": 11}, "shows_crystalline_order": false, "formation_energy_ev_per_atom": -2.774, "r2scan_gap_ev": 3.782, "hse06_gap_ev": 4.735, "relaxation": {"converged": true, "steps": 7, "energy_change_ev": -0.096, "largest_force_left_ev_per_angstrom": 0.024}, "structure_from_the_learned_potential": {"cubic_cell_side_angstrom": 9.931, "positions_angstrom": {"Al": [[8.01, 2.307, 0.078], [7.651, 5.552, 4.309], [7.676, 4.738, 1.694], [8.413, 2.816, 4.405], [2.166, 5.897, 5.437], [9.257, 5.36, 6.634], [5.957, 7.685, 2.703], [2.344, 9.918, 2.105], [9.509, 7.962, 6.256], [2.794, 6.748, 2.466], [5.905, 4.823, 9.299], [6.135, 8.127, 9.502], [2.54, 8.783, 6.314], [0.292, 0.735, 5.976], [8.527, 6.117, 9.068], [0.677, 8.557, 3.552], [4.351, 5.165, 3.995], [6.331, 0.354, 1.842], [5.421, 5.466, 6.438], [7.573, 3.412, 7.387]], "N": [[2.936, 1.437, 2.99], [0.568, 2.297, 7.162], [7.96, 0.939, 1.279], [6.963, 3.772, 0.388], [7.38, 6.473, 2.683], [6.464, 9.667, 6.419]], "O": [[7.397, 9.158, 8.905], [0.893, 4.747, 5.95], [2.105, 0.369, 5.423], [5.844, 8.643, 1.224], [9.109, 9.696, 7.049], [5.155, 1.567, 1.594], [2.143, 1.581, 9.145], [8.244, 4.11, 3.251], [8.67, 8.315, 1.17], [4.674, 1.173, 5.069], [0.128, 2.243, 4.751], [6.03, 4.242, 7.565], [0.154, 7.016, 2.978], [4.238, 5.145, 9.342], [2.391, 8.401, 3.073], [2.517, 5.603, 3.771], [9.782, 9.186, 4.913], [8.635, 4.61, 8.134], [6.165, 9.384, 3.556], [7.579, 1.78, 8.112], [3.169, 3.395, 1.063], [6.792, 6.445, 9.433], [4.575, 3.636, 3.222], [4.134, 8.405, 5.849], [2.345, 5.978, 0.989], [2.635, 2.882, 5.314], [8.212, 3.943, 5.798], [0.485, 9.881, 2.312], [3.78, 5.43, 5.886], [1.916, 9.181, 7.842], [1.765, 4.179, 8.943], [6.006, 5.224, 4.79], [9.02, 5.757, 0.828], [0.201, 9.835, 9.657], [4.563, 6.665, 2.89], [9.403, 6.893, 7.73], [2.684, 9.37, 0.519], [9.69, 2.678, 9.781], [4.847, 8.508, 8.409], [7.288, 1.563, 4.648], [1.434, 7.448, 5.851], [6.161, 6.975, 6.8], [8.705, 6.512, 5.38]], "Si": [[1.794, 9.926, 9.243], [8.858, 6.952, 1.97], [6.137, 0.473, 4.911], [1.123, 3.11, 5.835], [4.003, 2.55, 2.177], [2.868, 4.704, 0.132], [9.264, 9.842, 1.091], [7.622, 0.146, 7.632], [1.012, 2.711, 8.779], [3.138, 1.461, 4.655], [5.375, 8.384, 6.886]]}}, "structure_relaxed_by_dft": {"cubic_cell_side_angstrom": 9.931, "positions_angstrom": {"Al": [[8.017, 2.32, 0.116], [7.645, 5.551, 4.31], [7.68, 4.745, 1.697], [8.396, 2.807, 4.412], [2.17, 5.886, 5.431], [9.248, 5.351, 6.64], [5.941, 7.684, 2.711], [2.358, 9.906, 2.069], [9.513, 7.959, 6.269], [2.786, 6.737, 2.463], [5.895, 4.828, 9.313], [6.108, 8.117, 9.499], [2.549, 8.8, 6.29], [0.306, 0.726, 6.016], [8.543, 6.115, 9.087], [0.709, 8.575, 3.566], [4.345, 5.145, 4.004], [6.337, 0.35, 1.834], [5.415, 5.455, 6.443], [7.558, 3.422, 7.407]], "N": [[2.936, 1.448, 2.932], [0.632, 2.27, 7.19], [7.98, 0.939, 1.304], [6.957, 3.78, 0.398], [7.382, 6.482, 2.69], [6.428, 9.67, 6.423]], "O": [[7.342, 9.182, 8.897], [0.891, 4.733, 5.961], [2.106, 0.366, 5.367], [5.84, 8.637, 1.227], [9.069, 9.709, 7.053], [5.188, 1.58, 1.593], [2.141, 1.578, 9.238], [8.241, 4.113, 3.264], [8.679, 8.306, 1.147], [4.653, 1.174, 5.03], [0.106, 2.222, 4.781], [6.022, 4.249, 7.583], [0.155, 7.043, 2.991], [4.24, 5.231, 9.328], [2.415, 8.401, 3.069], [2.515, 5.586, 3.764], [9.781, 9.185, 4.932], [8.636, 4.617, 8.134], [6.161, 9.38, 3.557], [7.575, 1.786, 8.11], [3.27, 3.421, 1.019], [6.804, 6.451, 9.433], [4.584, 3.615, 3.236], [4.134, 8.39, 5.844], [2.337, 5.972, 0.99], [2.616, 2.885, 5.273], [8.203, 3.929, 5.814], [0.503, 9.854, 2.297], [3.781, 5.416, 5.875], [1.889, 9.262, 7.79], [1.79, 4.173, 8.951], [6.008, 5.217, 4.794], [9.045, 5.756, 0.857], [0.201, 9.852, 9.654], [4.562, 6.64, 2.886], [9.405, 6.895, 7.734], [2.675, 9.308, 0.495], [9.695, 2.684, 9.793], [4.817, 8.473, 8.404], [7.252, 1.568, 4.629], [1.447, 7.446, 5.848], [6.154, 6.971, 6.785], [8.703, 6.502, 5.388]], "Si": [[1.789, 9.927, 9.242], [8.869, 6.966, 1.976], [6.111, 0.47, 4.91], [1.12, 3.097, 5.844], [4.031, 2.559, 2.155], [2.892, 4.726, 0.124], [9.274, 9.833, 1.085], [7.584, 0.163, 7.632], [1.04, 2.707, 8.82], [3.123, 1.473, 4.595], [5.358, 8.366, 6.893]]}}, "run_times": ["a learned potential's quench at 7 K/ps in LAMMPS, 4 melts to a run, 4 runs (400 atoms): 3,909 to 4,590 s each on 4 vCPUs (AMD EPYC).", "a learned potential's quench of 6 small cells in LAMMPS (80 atoms): 261 s on 4 vCPUs (AMD EPYC).", "r²SCAN relaxation, 6 runs (80 atoms): 17 to 42 s each on 16 vCPUs (AMD EPYC, Intel Xeon).", "r²SCAN single point, 6 runs (80 atoms): 5 to 16 s each on 16 vCPUs (AMD EPYC, Intel Xeon).", "HSE06 single point, 6 runs (80 atoms): 15 to 38 s each on 16 vCPUs (AMD EPYC, Intel Xeon)."]}